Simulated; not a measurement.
{"material": "amorphous Sr₅₂Si₃₆Ta₁₂ oxynitride with 15% N", "family": "silicate, aluminate and oxynitride glasses", "design": {"Al": 0, "Mg": 0, "Sr": 52, "La": 0, "Y": 0, "Sc": 0, "Ta": 12, "Ti": 0, "nitrogen": 15}, "nominal_atomic_percent": {"Sr": 21.38, "Si": 14.8, "Ta": 4.93, "O": 50.06, "N": 8.83}, "method": "One small cell of this glass, which a learned potential quenched from the melt. r²SCAN in the DFT code relaxed the atoms without spin, in a cell whose volume the potential had set, and HSE06 was run on the result. A gap lies between a cell's highest filled and lowest empty levels at Γ, so tail and defect states count. The formation energy is from the elements' crystals and O₂ and N₂ molecules, with no correction. The quench is many orders of magnitude faster than any real melt's, and the glass has no hydrogen or pores, so a deposited film may be denser or lighter. This composition may crystallise, unmix or lose nitrogen when it is really melted.", "check_against_measurements": "None of these values has been checked against measurements.", "atoms_in_the_cell": {"N": 8, "O": 39, "Si": 12, "Sr": 17, "Ta": 4}, "shows_crystalline_order": false, "formation_energy_ev_per_atom": -2.828, "r2scan_gap_ev": 3.465, "hse06_gap_ev": 4.326, "relaxation": {"converged": true, "steps": 10, "energy_change_ev": -0.202, "largest_force_left_ev_per_angstrom": 0.041}, "structure_from_the_learned_potential": {"cubic_cell_side_angstrom": 10.74, "positions_angstrom": {"N": [[7.758, 1.671, 0.027], [5.5, 9.773, 6.874], [5.943, 5.052, 8.019], [10.197, 3.077, 0.125], [8.974, 5.831, 6.91], [1.28, 2.816, 2.644], [8.044, 2.744, 6.492], [4.136, 5.06, 0.8]], "O": [[7.944, 9.239, 1.736], [9.264, 8.665, 5.047], [3.328, 4.758, 3.641], [5.502, 8.154, 9.184], [2.103, 10.315, 7.994], [4.287, 3.736, 6.443], [4.085, 6.4, 6.319], [0.09, 6.445, 4.861], [0.719, 8.586, 3.468], [3.184, 0.007, 2.405], [8.023, 3.292, 3.631], [3.51, 0.91, 5.974], [6.327, 10.6, 9.452], [1.635, 5.545, 1.453], [10.551, 0.472, 1.731], [0.869, 1.109, 6.156], [2.424, 6.422, 9.781], [7.816, 9.028, 7.995], [4.341, 2.571, 2.503], [1.501, 0.438, 10.427], [3.251, 7.654, 1.378], [7.855, 4.3, 0.919], [5.202, 8.466, 4.2], [0.525, 8.855, 9.603], [2.437, 2.831, 0.298], [10.085, 3.964, 5.088], [0.788, 4.946, 7.033], [9.306, 7.112, 2.862], [8.875, 7.28, 0.21], [2.879, 9.117, 5.514], [6.828, 6.864, 1.918], [2.311, 2.246, 7.924], [6.405, 5.218, 5.51], [5.489, 0.626, 1.137], [10.305, 0.364, 8.617], [5.255, 2.206, 9.579], [9.372, 1.317, 4.575], [8.395, 3.975, 9.102], [5.352, 0.45, 3.791]], "Si": [[10.206, 7.805, 4.088], [8.244, 7.63, 1.678], [2.228, 0.922, 7.016], [6.254, 9.333, 8.366], [8.819, 2.806, 4.955], [0.907, 10.37, 9.147], [2.915, 6.253, 0.597], [5.069, 5.145, 6.51], [8.478, 3.203, 10.634], [10.33, 5.357, 6.026], [4.488, 0.962, 2.466], [6.179, 1.22, 10.423]], "Sr": [[5.35, 8.817, 1.762], [2.855, 7.116, 4.119], [0.982, 0.327, 3.929], [10.663, 6.446, 9.379], [5.537, 1.793, 7.192], [9.971, 4.639, 2.406], [9.179, 10.609, 6.51], [1.459, 9.234, 1.236], [3.343, 7.98, 7.982], [8.091, 0.882, 2.506], [8.778, 9.864, 10.175], [10.611, 2.781, 8.173], [7.16, 7.61, 5.819], [3.597, 3.905, 9.179], [6.077, 4.615, 2.962], [6.545, 5.968, 10.313], [2.185, 3.475, 5.374]], "Ta": [[2.902, 3.902, 1.982], [4.529, 9.913, 5.242], [0.786, 1.968, 0.928], [7.661, 4.487, 7.336]]}}, "structure_relaxed_by_dft": {"cubic_cell_side_angstrom": 10.74, "positions_angstrom": {"N": [[7.74, 1.665, 0.037], [5.519, 9.776, 6.858], [5.942, 5.031, 8.029], [10.173, 3.07, 0.159], [8.916, 5.87, 6.87], [1.235, 2.837, 2.634], [7.988, 2.762, 6.473], [4.139, 5.057, 0.811]], "O": [[7.935, 9.242, 1.748], [9.257, 8.65, 5.041], [3.289, 4.754, 3.652], [5.52, 8.126, 9.133], [2.128, 10.33, 7.981], [4.282, 3.731, 6.434], [4.109, 6.403, 6.324], [0.082, 6.421, 4.863], [0.746, 8.562, 3.483], [3.149, 0.048, 2.416], [8.078, 3.307, 3.618], [3.453, 0.903, 5.919], [6.328, 10.582, 9.467], [1.636, 5.548, 1.456], [10.563, 0.444, 1.71], [0.818, 1.067, 6.171], [2.429, 6.419, 9.789], [7.834, 9.057, 7.998], [4.334, 2.58, 2.471], [1.522, 0.431, 10.429], [3.283, 7.655, 1.365], [7.84, 4.312, 0.923], [5.195, 8.457, 4.211], [0.592, 8.849, 9.582], [2.397, 2.869, 0.282], [10.116, 3.93, 5.149], [0.744, 5.014, 7.1], [9.308, 7.113, 2.864], [8.916, 7.312, 0.222], [2.918, 9.063, 5.552], [6.842, 6.869, 1.904], [2.283, 2.272, 7.872], [6.401, 5.197, 5.499], [5.469, 0.616, 1.124], [10.334, 0.351, 8.627], [5.254, 2.198, 9.556], [9.361, 1.309, 4.594], [8.413, 3.96, 9.117], [5.33, 0.441, 3.766]], "Si": [[10.217, 7.793, 4.09], [8.252, 7.645, 1.675], [2.203, 0.93, 6.991], [6.273, 9.333, 8.368], [8.821, 2.802, 4.964], [0.949, 10.374, 9.152], [2.925, 6.247, 0.606], [5.084, 5.131, 6.516], [8.461, 3.197, 10.665], [10.298, 5.358, 6.05], [4.475, 0.973, 2.446], [6.158, 1.216, 10.417]], "Sr": [[5.37, 8.837, 1.802], [2.907, 7.103, 4.108], [0.985, 0.375, 3.903], [10.652, 6.487, 9.354], [5.507, 1.802, 7.168], [10.009, 4.634, 2.399], [9.254, 10.575, 6.508], [1.468, 9.23, 1.226], [3.346, 7.974, 7.974], [8.135, 0.872, 2.516], [8.807, 9.911, 10.202], [10.617, 2.753, 8.209], [7.117, 7.591, 5.812], [3.59, 3.893, 9.206], [6.102, 4.593, 2.939], [6.469, 5.958, 10.325], [2.18, 3.522, 5.396]], "Ta": [[2.883, 3.912, 1.972], [4.517, 9.903, 5.233], [0.784, 1.968, 0.93], [7.675, 4.481, 7.362]]}}, "run_times": ["a learned potential's quench at 7 K/ps in LAMMPS, 4 melts to a run, 4 runs (398 to 404 atoms): 4,864 to 5,035 s each on 4 vCPUs (AMD EPYC).", "a learned potential's quench of 6 small cells in LAMMPS (80 atoms): 315 s on 4 vCPUs (AMD EPYC).", "r²SCAN relaxation, 6 runs (77 to 81 atoms): 35 to 94 s each on 16 vCPUs (AMD EPYC, Intel Xeon).", "r²SCAN single point, 6 runs (77 to 81 atoms): 10 to 16 s each on 16 vCPUs (AMD EPYC, Intel Xeon).", "HSE06 single point, 6 runs (77 to 81 atoms): 17 to 32 s each on 16 vCPUs (AMD EPYC, Intel Xeon)."]}